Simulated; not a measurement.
{"material": "P2₁/m ZrS₃(001) on I4₁/amd HfSiO₄(101)", "family": "junctions of semiconductors and insulators", "design": {"substrate": "HfSiO4", "film": "ZrS3", "fit": 1}, "method": "One abrupt interface between two stoichiometric slabs in vacuum, at 0 K, with the film strained to the substrate. Indices are on the axes of each space group's standard setting. Each crystal was relaxed beforehand in r²SCAN+rVV10 in VASP. The learned potential PET-MAD ranked its faces and endings, and with D3 chose the arrangement, and but for magnetic metals and some other magnets set the film's thinning and inner displacements and each slab's far face, which DFT holds as they are. r²SCAN+rVV10 in our DFT code (PAW, 480 eV, dipole correction) relaxed up to 6 Å on each side of the interface, and the same atoms of each slab alone, for up to three pairs of endings. The values are those of the pair with the highest work of separation less the cost of its two cuts, which is the potential's less what the bare slabs gain in DFT. Band edges are those of the unstrained bulk crystals in HSE06, plus any spin–orbit shift from r²SCAN in VASP, lined up by the atoms' potentials in each slab's middle, and followed to the interface along any field there.", "check_against_measurements": {"summary": "The valence offsets were compared with published measurements on 103 pairs, whatever face was measured, and the conduction offsets on 40, many of them derived from measured gaps. They were 0.91 and 0.93 eV off (root mean square). Half of the valence offsets were within 0.38 eV, but 19 missed by over 1 eV, and the worst by 3.9 eV. Sorted afterwards, those with a face that is said to be made neutral by a partly filled plane, or with a warning of a field, did no better than predicting no change, and those with a gap of over 6 eV were about 1.2 eV off. The work and the dipole are unchecked. About a fifth of the library was added after this comparison: most of its magnets, ordered alloys and semimetals, every crystal of over 24 atoms, and those with Pr, Nd or a noble gas.", "properties": {"valence offset": {"bar": "missed, with a mean error in a change of 0.92 eV, against a bar of 0.35 and 1.76 for predicting no change", "least_change_taken_as_resolved": "0.95 eV"}, "conduction offset": {"bar": "missed, with a mean error in a change of 0.70 eV, against a bar of 0.35 and 1.42 for predicting no change", "least_change_taken_as_resolved": "0.95 eV"}}}, "warnings": ["Nothing tests how far the two crystals would react in time, or whether this interface could be grown. Other faces, endings or oxygen contents can give very different values."], "substrate": {"formula": "HfSiO4", "space_group": "I4_1/amd", "lattice_lengths_A": [6.557, 6.557, 5.963], "face": "(101)", "cells_in_the_ending": 1, "outer_planes_before_relaxing": "Hf, O₃ at 0.4 Å, SiO at 1.1 Å, SiO at 2.2 Å", "on_the_relaxed_bare_face": "each element's outermost atom lies at a depth of 0.0 Å for O, 0.2 Å for Hf and 0.8 Å for Si", "hse06_gap_eV": 7.29, "r2scan_rvv10_gap_without_spin_orbit_coupling_eV": 6.06, "spin_orbit_coupling_included": true, "bare_ionisation_energy_eV": 7.26, "bare_electron_affinity_eV": -0.03}, "film": {"formula": "ZrS3", "space_group": "P2_1/m", "lattice_lengths_A": [5.143, 3.637, 9.022], "face": "(001)", "cells_in_the_ending": 1, "outer_planes_before_relaxing": "S₂, Zr at 1.6 Å, S at 2.5 Å", "on_the_relaxed_bare_face": "each element's outermost atom lies at a depth of 0.0 Å for S and 1.6 Å for Zr", "note": "The lattice lengths are the unstrained crystal's, and the bare levels the strained film's.", "hse06_gap_eV": 1.97, "r2scan_rvv10_gap_without_spin_orbit_coupling_eV": 1.43, "spin_orbit_coupling_included": true, "bare_ionisation_energy_eV": 6.65, "bare_electron_affinity_eV": 4.69}, "fit": "3 cells of ZrS₃(001) on 2 of HfSiO₄(101), with [1-10] along [010], in 58.1 Å² and 192 atoms; the film is strained by +4.1% and −0.5% in the plane and −0.7% along its normal", "values": {"valence_offset_eV": 0.16, "conduction_offset_eV": -5.16, "work_of_separation_J_per_m2": 0.49, "shortest_distance_across_A": 2.88, "interface_dipole_eV": -0.45, "alignment": "straddling (type I), with the lower conduction edge in ZrS₃ and the higher valence edge in ZrS₃"}, "standard_errors": {}, "definitions": {"valence_offset_eV": "The film's valence edge less the substrate's.", "conduction_offset_eV": "The film's conduction edge less the substrate's.", "work_of_separation_J_per_m2": "The energy to part the interface into two relaxed slabs, with the film still strained.", "shortest_distance_across_A": "The shortest distance between an atom of the substrate and one of the film.", "interface_dipole_eV": "How far joining raises the film's levels against the substrate's, from where a common vacuum level puts them."}, "search": ["the learned potential PET-MAD, with D3's dispersion, relaxed 32 placings, and has a work of separation of 0.57 J/m² for this one", "HfSiO₄ ends, before relaxing and in one cell of its face, in Hf, O₃ at 0.4 Å, SiO at 1.1 Å, SiO at 2.2 Å", "ZrS₃ ends, before relaxing and in one cell of its face, in S₂, Zr at 1.6 Å, S at 2.5 Å"], "other_endings": [], "bonding": "shortest distance across 2.88 Å (S–Hf, the film's atom first); contacts within 1.17 times their covalent radii and 0.7 Å of both atoms' shortest: S–Hf 3.4 per nm² at 2.88–2.90 Å", "structure": {"cell_A": [[-3.9, 5.271, 0.0], [-7.125, -5.271, 0.0], [0.0, 0.0, 60.48]], "symbols": "Hf O O O O Si Si O O O O Hf Hf O O O O Si Si O O O O Hf Hf O O O O Si Si O O O O Hf Hf O O O O Si Si O O O O Hf Hf O O O O Si Si O O O O Hf Hf O O O O Si Si O O O O Hf Hf O O O O Si Si O O O O Hf Hf O O O O Si Si O O O O Hf Hf O O O O Si Si O O O O Hf Hf O O O O Si Si O O O O Hf S S Zr S S Zr S S S S Zr S S Zr S S S S Zr S S Zr S S S S Zr S S Zr S S S S Zr S S Zr S S S S Zr S S Zr S S S S Zr S S Zr S S S S Zr S S Zr S S S S Zr S S Zr S S", "substrate_atoms": 120, "positions_from_the_learned_potential_A": [[-8.14, -1.94, 6.95], [-9.51, -0.5, 6.78], [-7.16, -3.67, 6.78], [-2.64, 2.13, 7.24], [-6.58, -0.79, 7.6], [-5.23, 0.2, 7.52], [-2.56, 2.19, 8.82], [-8.35, -2.1, 8.97], [-5.11, 0.3, 9.2], [-3.82, 2.77, 9.63], [-2.38, 0.81, 9.63], [-6.82, -0.97, 9.92], [-4.12, 1.03, 10.99], [-7.16, -2.73, 11.34], [-8.61, -0.78, 11.34], [-5.86, -0.26, 11.61], [-2.65, 2.11, 12.1], [-8.47, -2.19, 12.12], [-5.72, -0.15, 13.22], [-4.41, 0.81, 13.24], [-8.34, -2.09, 13.73], [-1.51, 0.39, 14.02], [-3.97, 3.71, 14.02], [-2.96, 1.89, 14.32], [-7.33, -1.35, 15.42], [-3.27, 0.15, 15.73], [-4.71, 2.1, 15.73], [-1.96, 2.63, 16.02], [-5.88, -0.27, 16.51], [-4.58, 0.69, 16.53], [-8.94, -2.54, 17.63], [-7.64, -1.57, 17.65], [-4.44, 0.8, 18.14], [-3.12, 3.28, 18.43], [-1.68, 1.33, 18.43], [-6.19, -0.5, 18.73], [-3.43, 1.54, 19.84], [-6.5, -2.24, 20.14], [-7.94, -0.29, 20.14], [-5.18, 0.24, 20.43], [-1.98, 2.61, 20.92], [-7.8, -1.69, 20.94], [-5.04, 0.35, 22.04], [-3.74, 1.31, 22.06], [-7.67, -1.59, 22.55], [-0.85, 0.89, 22.81], [-3.3, 4.2, 22.81], [-2.28, 2.4, 23.18], [-6.68, -0.87, 24.24], [-2.57, 0.68, 24.55], [-4.03, 2.62, 24.55], [-8.39, -2.15, 24.92], [-5.16, 0.23, 25.2], [-3.86, 1.23, 25.36], [-8.28, -2.07, 26.59], [-6.94, -1.08, 26.53], [-3.79, 1.27, 26.95], [-9.54, -1.39, 27.29], [-7.99, -3.46, 27.34], [-5.42, 0.07, 27.27], [-6.52, 3.33, 6.95], [-3.99, -0.5, 6.78], [-5.54, 1.6, 6.78], [-8.15, 2.13, 7.24], [-1.06, -0.79, 7.6], [-10.75, 0.2, 7.52], [-4.17, -3.08, 8.82], [-2.84, -2.1, 8.97], [-6.72, -4.97, 9.2], [-5.44, -2.5, 9.63], [-7.89, 0.81, 9.63], [-1.31, -0.97, 9.92], [-5.74, -4.24, 10.99], [-5.55, 2.54, 11.34], [-3.1, -0.78, 11.34], [-0.35, -0.26, 11.61], [-8.17, 2.11, 12.1], [-2.96, -2.19, 12.12], [-4.11, 5.12, 13.22], [-6.03, -4.46, 13.24], [-2.82, -2.09, 13.73], [-7.02, 0.39, 14.02], [-5.58, -1.56, 14.02], [-4.58, -3.38, 14.32], [-1.82, -1.35, 15.42], [-8.78, 0.15, 15.73], [-6.33, -3.17, 15.73], [-3.57, -2.64, 16.02], [-4.27, 5.0, 16.51], [-6.19, -4.58, 16.53], [-3.43, -2.54, 17.63], [-2.13, -1.57, 17.65], [-6.05, -4.47, 18.14], [-4.74, -1.99, 18.43], [-7.19, 1.33, 18.43], [-0.68, -0.5, 18.73], [-5.04, -3.73, 19.84], [-4.88, 3.03, 20.14], [-2.43, -0.29, 20.14], [-6.8, -5.03, 20.43], [-7.49, 2.61, 20.92], [-2.29, -1.69, 20.94], [-6.66, -4.92, 22.04], [-5.35, -3.96, 22.06], [-2.16, -1.59, 22.55], [-6.35, 0.89, 22.81], [-4.92, -1.07, 22.8], [-3.88, -2.87, 23.17], [-1.18, -0.86, 24.25], [-8.08, 0.66, 24.53], [-5.63, -2.66, 24.53], [-2.91, -2.09, 24.91], [-10.68, 0.24, 25.2], [-9.36, 1.22, 25.34], [-2.78, -2.03, 26.58], [-1.44, -1.05, 26.55], [-9.28, 1.28, 26.92], [-4.03, -1.38, 27.35], [-6.4, 1.81, 27.22], [-10.89, 0.08, 27.27], [-8.19, 0.52, 53.7], [-7.98, -2.69, 53.69], [-2.68, 1.55, 52.13], [-9.92, -1.09, 51.24], [-7.97, -3.73, 50.28], [-8.08, -1.09, 49.4], [-2.78, 3.14, 47.85], [-9.93, -0.07, 47.83], [-8.01, -3.55, 44.81], [-8.04, -1.49, 44.79], [-2.74, 2.74, 43.24], [-9.97, 0.11, 42.37], [-8.02, -2.53, 41.39], [-8.13, 0.11, 40.52], [-9.96, -0.94, 38.97], [-2.63, 1.13, 38.95], [-8.06, -2.36, 35.93], [-8.09, -0.29, 35.91], [-9.91, -1.34, 34.36], [-2.67, 1.3, 33.5], [-8.08, -1.33, 32.5], [-8.0, -3.94, 31.64], [-10.09, 0.32, 29.99], [-2.7, 2.37, 30.12], [-0.84, 0.52, 53.7], [-4.53, 2.58, 53.69], [-6.36, 1.55, 52.13], [-2.57, -1.09, 51.24], [-4.52, 1.55, 50.28], [-4.63, 4.18, 49.4], [-6.46, 3.14, 47.85], [-2.58, -0.07, 47.83], [-4.56, 1.72, 44.81], [-4.59, 3.78, 44.79], [-6.41, 2.74, 43.24], [-2.62, 0.11, 42.37], [-4.57, 2.74, 41.39], [-0.78, 0.11, 40.52], [-2.61, -0.94, 38.97], [-6.31, 1.13, 38.95], [-4.61, 2.91, 35.93], [-0.74, -0.29, 35.91], [-2.56, -1.34, 34.36], [-6.35, 1.29, 33.48], [-4.62, 3.94, 32.51], [-4.48, 1.31, 31.65], [-2.66, 0.31, 30.03], [-6.37, 2.36, 30.17], [-4.51, 0.52, 53.7], [-4.31, -2.69, 53.69], [-6.13, -3.72, 52.13], [-6.24, -1.09, 51.24], [-8.2, 1.55, 50.28], [-4.41, -1.09, 49.4], [-6.23, -2.13, 47.85], [-6.25, -0.07, 47.83], [-8.24, 1.72, 44.81], [-4.36, -1.49, 44.79], [-6.19, -2.53, 43.24], [-6.3, 0.11, 42.37], [-4.35, -2.53, 41.39], [-4.46, 0.11, 40.52], [-6.29, -0.94, 38.97], [-6.08, -4.14, 38.95], [-4.39, -2.36, 35.93], [-4.41, -0.29, 35.91], [-6.24, -1.34, 34.36], [-6.12, -3.97, 33.47], [-4.39, -1.34, 32.51], [-8.19, 1.28, 31.64], [-6.28, 0.3, 29.99], [-6.12, -2.89, 30.14]], "relaxed_positions_A": [[-8.14, -1.94, 6.95], [-9.51, -0.5, 6.78], [-7.16, -3.67, 6.78], [-2.64, 2.13, 7.24], [-6.58, -0.79, 7.6], [-5.23, 0.2, 7.52], [-2.56, 2.19, 8.82], [-8.35, -2.1, 8.97], [-5.11, 0.3, 9.2], [-3.82, 2.77, 9.63], [-2.38, 0.81, 9.63], [-6.82, -0.97, 9.92], [-4.12, 1.03, 10.99], [-7.16, -2.73, 11.34], [-8.61, -0.78, 11.34], [-5.86, -0.26, 11.61], [-2.65, 2.11, 12.1], [-8.47, -2.19, 12.12], [-5.72, -0.15, 13.22], [-4.41, 0.81, 13.24], [-8.34, -2.09, 13.73], [-1.51, 0.39, 14.02], [-3.97, 3.71, 14.02], [-2.96, 1.89, 14.32], [-7.33, -1.35, 15.42], [-3.27, 0.15, 15.73], [-4.71, 2.1, 15.73], [-1.96, 2.63, 16.02], [-5.88, -0.27, 16.51], [-4.58, 0.69, 16.53], [-8.94, -2.54, 17.63], [-7.64, -1.57, 17.65], [-4.44, 0.8, 18.14], [-3.12, 3.28, 18.43], [-1.68, 1.33, 18.43], [-6.19, -0.5, 18.73], [-3.43, 1.54, 19.84], [-6.5, -2.24, 20.14], [-7.94, -0.29, 20.14], [-5.18, 0.24, 20.43], [-1.98, 2.61, 20.92], [-7.8, -1.69, 20.94], [-5.04, 0.35, 22.04], [-3.74, 1.31, 22.06], [-7.67, -1.6, 22.56], [-0.85, 0.88, 22.82], [-3.3, 4.2, 22.82], [-2.28, 2.39, 23.16], [-6.69, -0.88, 24.23], [-2.57, 0.66, 24.54], [-4.03, 2.62, 24.55], [-8.4, -2.17, 24.94], [-5.17, 0.23, 25.2], [-3.85, 1.23, 25.35], [-8.28, -2.08, 26.6], [-6.94, -1.09, 26.56], [-3.78, 1.27, 26.94], [-9.54, -1.39, 27.32], [-7.99, -3.46, 27.39], [-5.41, 0.06, 27.24], [-6.52, 3.33, 6.95], [-3.99, -0.5, 6.78], [-5.54, 1.6, 6.78], [-8.15, 2.13, 7.24], [-1.06, -0.79, 7.6], [-10.75, 0.2, 7.52], [-4.17, -3.08, 8.82], [-2.84, -2.1, 8.97], [-6.72, -4.97, 9.2], [-5.44, -2.5, 9.63], [-7.89, 0.81, 9.63], [-1.31, -0.97, 9.92], [-5.74, -4.24, 10.99], [-5.55, 2.54, 11.34], [-3.1, -0.78, 11.34], [-0.35, -0.26, 11.61], [-8.17, 2.11, 12.1], [-2.96, -2.19, 12.12], [-4.11, 5.12, 13.22], [-6.03, -4.46, 13.24], [-2.82, -2.09, 13.73], [-7.02, 0.39, 14.02], [-5.58, -1.56, 14.02], [-4.58, -3.38, 14.32], [-1.82, -1.35, 15.42], [-8.78, 0.15, 15.73], [-6.33, -3.17, 15.73], [-3.57, -2.64, 16.02], [-4.27, 5.0, 16.51], [-6.19, -4.58, 16.53], [-3.43, -2.54, 17.63], [-2.13, -1.57, 17.65], [-6.05, -4.47, 18.14], [-4.74, -1.99, 18.43], [-7.19, 1.33, 18.43], [-0.68, -0.5, 18.73], [-5.04, -3.73, 19.84], [-4.88, 3.03, 20.14], [-2.43, -0.29, 20.14], [-6.8, -5.03, 20.43], [-7.49, 2.61, 20.92], [-2.29, -1.69, 20.94], [-6.66, -4.92, 22.04], [-5.35, -3.96, 22.06], [-2.16, -1.6, 22.56], [-6.36, 0.89, 22.82], [-4.91, -1.07, 22.81], [-3.89, -2.88, 23.16], [-1.18, -0.87, 24.23], [-8.08, 0.65, 24.53], [-5.63, -2.66, 24.53], [-2.92, -2.12, 24.94], [-10.69, 0.24, 25.2], [-9.36, 1.22, 25.34], [-2.79, -2.05, 26.6], [-1.44, -1.07, 26.58], [-9.28, 1.28, 26.92], [-4.02, -1.38, 27.39], [-6.4, 1.8, 27.28], [-10.9, 0.07, 27.24], [-8.18, 0.57, 53.66], [-7.98, -2.63, 53.66], [-2.68, 1.6, 52.1], [-9.92, -1.03, 51.21], [-7.97, -3.67, 50.25], [-8.08, -1.03, 49.37], [-2.78, 3.19, 47.82], [-9.93, -0.01, 47.79], [-8.01, -3.5, 44.78], [-8.03, -1.43, 44.76], [-2.73, 2.8, 43.21], [-9.97, 0.16, 42.34], [-8.02, -2.48, 41.35], [-8.13, 0.16, 40.48], [-9.96, -0.88, 38.94], [-2.63, 1.18, 38.91], [-8.06, -2.3, 35.9], [-8.08, -0.24, 35.87], [-9.91, -1.28, 34.33], [-2.67, 1.36, 33.48], [-8.07, -1.27, 32.47], [-7.99, -3.89, 31.61], [-10.07, 0.37, 29.98], [-2.67, 2.42, 30.09], [-0.83, 0.57, 53.66], [-4.53, 2.64, 53.66], [-6.35, 1.6, 52.1], [-2.57, -1.03, 51.21], [-4.52, 1.6, 50.25], [-4.63, 4.24, 49.37], [-6.45, 3.19, 47.82], [-2.58, -0.01, 47.79], [-4.56, 1.77, 44.78], [-4.58, 3.84, 44.76], [-6.41, 2.8, 43.21], [-2.62, 0.16, 42.34], [-4.57, 2.79, 41.35], [-0.78, 0.16, 40.48], [-2.61, -0.88, 38.94], [-6.3, 1.18, 38.91], [-4.61, 2.97, 35.9], [-0.73, -0.24, 35.87], [-2.56, -1.28, 34.33], [-6.35, 1.34, 33.46], [-4.62, 4.0, 32.48], [-4.48, 1.36, 31.61], [-2.66, 0.36, 30.0], [-6.35, 2.41, 30.14], [-4.51, 0.57, 53.66], [-4.3, -2.63, 53.66], [-6.13, -3.67, 52.1], [-6.24, -1.03, 51.21], [-8.19, 1.6, 50.25], [-4.4, -1.03, 49.37], [-6.23, -2.08, 47.82], [-6.25, -0.01, 47.79], [-8.23, 1.77, 44.78], [-4.36, -1.43, 44.76], [-6.18, -2.48, 43.21], [-6.29, 0.16, 42.34], [-4.34, -2.48, 41.35], [-4.45, 0.16, 40.48], [-6.28, -0.88, 38.94], [-6.08, -4.09, 38.91], [-4.38, -2.3, 35.9], [-4.41, -0.24, 35.87], [-6.23, -1.28, 34.33], [-6.12, -3.92, 33.45], [-4.39, -1.29, 32.48], [-8.18, 1.34, 31.61], [-6.3, 0.35, 29.99], [-6.11, -2.84, 30.12]], "largest_force_eV_per_A": 0.052}, "run_times": ["structure search with the learned potential PET-MAD and D3 (192 atoms): 411 s on 16 vCPUs (AMD EPYC).", "r²SCAN+rVV10 potentials and edges of a bulk crystal in our DFT code, 2 runs (8 to 12 atoms): 7 to 8 s each on 16 vCPUs (AMD EPYC).", "HSE06 band edges of a bulk crystal in our DFT code, 2 runs (8 to 12 atoms): 9 to 29 s each on 16 vCPUs (AMD EPYC, Intel Xeon).", "r²SCAN+rVV10 relaxation of a slab in our DFT code, 3 runs (72 to 192 atoms): 70 to 805 s each on 16 vCPUs (Intel Xeon).", "r²SCAN+rVV10 single point of a slab in our DFT code, 3 runs (72 to 192 atoms): 81 to 579 s each on 16 vCPUs (AMD EPYC, Intel Xeon)."]}